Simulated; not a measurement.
{"material": "Pm-3n V₃Sb(110) on F-43m AlSb(110)", "family": "metals on semiconductors and insulators", "design": {"substrate": "AlSb", "film": "V3Sb", "fit": 1}, "method": "One abrupt interface between two stoichiometric slabs in vacuum, at 0 K, with the film strained to the substrate. Indices are on the axes of each space group's standard setting. Each crystal was relaxed beforehand in r²SCAN+rVV10 in VASP. The learned potential PET-MAD ranked its faces and endings, and with D3 chose the arrangement, and but for magnetic metals and some other magnets set the film's thinning and inner displacements and each slab's far face, which DFT holds as they are. r²SCAN+rVV10 in our DFT code (PAW, 480 eV, dipole correction) relaxed up to 6 Å on each side of the interface, and the same atoms of each slab alone, for up to three pairs of endings. The values are those of the pair with the highest work of separation less the cost of its two cuts, which is the potential's less what the bare slabs gain in DFT. Band edges are those of the unstrained bulk crystals in HSE06, plus any spin–orbit shift from r²SCAN in VASP, lined up by the atoms' potentials in each slab's middle, and followed to the interface along any field there.", "check_against_measurements": {"summary": "The barriers were compared with published measurements on 249 pairs, whatever face was measured and with a pair's two barriers related by its measured gap, and were 0.45 eV off for electrons and 0.53 for holes (root mean square), with the largest misses on wide gaps. Their differences between two substrates under one metal beat predicting none, though for electrons only narrowly without the gaps of over 5 eV, but those between two metals on one substrate didn't: they were 0.44 eV off against 0.38, though 70% of those measured at 0.2 eV or more had the right sign. The works were compared with those of 62 pairs, mostly from liquid drops on ceramics or glass and then raised by 28% (the median by which the solid metals' calculated surface energies exceed their liquids' measured surface tensions), and were 0.76 J/m² too high on average, most of all on nitrides, SiC and diamond, and their differences were worse than predicting none (1.04 against 0.54 J/m²). The dipole is unchecked. Where two metals' barriers were calculated to differ by 0.65 eV or more, the measured difference was typically a third of that, so a ranking of metals is the calculation's, and may not hold in real contacts. The 25 electron barriers that were calculated at 0.6 eV or less, with 1.5 eV or more for holes, were 0.5 eV too low on average. About a fifth of the library was added after this comparison: most of its magnets, ordered alloys and semimetals, every crystal of over 24 atoms, and those with Pr, Nd or a noble gas. Eleven electron barriers with those metals, seven of them Cr's, were then 0.77 eV off, or 0.43 without Cr on BN, which was 2.2 eV too low. Three more were stopped unfinished.", "properties": {"electron barrier": {"bar": "missed, with an error in a change of substrate of 0.63 eV, against a bar of 0.40 and 1.31 for predicting no change", "least_change_taken_as_resolved": "0.65 eV"}, "hole barrier": {"bar": "missed, with an error in a change of substrate of 0.80 eV, against a bar of 0.40 and 1.71 for predicting no change", "least_change_taken_as_resolved": "0.8 eV"}}, "failed": {"a barrier's change between two metals on one substrate": "an error of 0.44 eV, against a bar of 0.40 and 0.38 for predicting no change", "work of separation": "an error in a change of 1.04 J/m², against a bar of 0.45 and 0.54 for predicting no change"}}, "known_limit": "Against measurements of liquid metals on crystals with a gap, this method's works of separation did worse than predicting no change. They are those of ideal, clean faces, and can be many times the measured ones, above all on diamond, SiC and nitrides. Our DFT code often warns that a k-mesh, which is shifted off Γ, lacks the crystal's symmetry. For 107 bulk crystals with that warning, the HSE06 gaps were within 0.1 eV of VASP's. Its effect on the slabs is untested.", "warnings": ["Nothing tests how far the two crystals would react in time, or whether this interface could be grown. Other faces, endings or oxygen contents can give very different values."], "caution": "Some of these results are doubtful; see the notes after them.", "substrate": {"formula": "AlSb", "space_group": "F-43m", "lattice_lengths_A": [6.165, 6.165, 6.165], "face": "(110)", "cells_in_the_ending": 1, "outer_planes_before_relaxing": "AlSb, AlSb at 2.2 Å", "on_the_relaxed_bare_face": "each element's outermost atom lies at a depth of 0.0 Å for Sb and 0.8 Å for Al", "hse06_gap_eV": 1.55, "r2scan_rvv10_gap_without_spin_orbit_coupling_eV": 1.45, "spin_orbit_coupling_included": true, "bare_ionisation_energy_eV": 5.07, "bare_electron_affinity_eV": 3.51}, "film": {"formula": "V3Sb", "space_group": "Pm-3n", "lattice_lengths_A": [4.899, 4.899, 4.899], "face": "(110)", "cells_in_the_ending": 1, "outer_planes_before_relaxing": "V₂, V₂ at 0.9 Å, V₂ at 1.7 Å, Sb₂ at 2.6 Å", "on_the_relaxed_bare_face": "each element's outermost atom lies at a depth of 0.0 Å for V and 2.5 Å for Sb", "note": "The lattice lengths are the unstrained crystal's, and the bare levels the strained film's.", "bare_work_function_eV": 3.83}, "fit": "3 cells of V₃Sb(110) on 4 of AlSb(110), with [1-11] along [1-10], in 107.5 Å² and 184 atoms; the film is strained by +2.8% and +2.8% in the plane and −1.8% along its normal", "values": {"electron_barrier_eV": 0.82, "hole_barrier_eV": 0.73, "work_of_separation_J_per_m2": 3.5, "shortest_distance_across_A": 2.46, "interface_dipole_eV": -0.5}, "standard_errors": {}, "definitions": {"electron_barrier_eV": "The substrate's conduction edge less the Fermi level.", "hole_barrier_eV": "The Fermi level less the substrate's valence edge.", "work_of_separation_J_per_m2": "The energy to part the interface into two relaxed slabs, with the film still strained.", "shortest_distance_across_A": "The shortest distance between an atom of the substrate and one of the film.", "interface_dipole_eV": "How far joining raises the film's levels against the substrate's, from where a common vacuum level puts them."}, "search": ["the learned potential PET-MAD, with D3's dispersion, relaxed 32 placings of 3 pairs of endings, and has a work of separation of 3.70 J/m² for this one", "AlSb ends, before relaxing and in one cell of its face, in AlSb, AlSb at 2.2 Å", "V₃Sb ends, before relaxing and in one cell of its face, in V₂, V₂ at 0.9 Å, V₂ at 1.7 Å, Sb₂ at 2.6 Å"], "other_endings": [], "bonding": "shortest distance across 2.46 Å (V–Al, the film's atom first); contacts within 1.17 times their covalent radii and 0.7 Å of both atoms' shortest: V–Al 23.3 per nm² at 2.46–3.08 Å, V–Sb 20.5 per nm² at 2.56–3.41 Å", "structure": {"cell_A": [[8.719, 0.0, 0.0], [0.0, 12.33, 0.0], [0.0, 0.0, 50.4]], "symbols": "Al Sb Al Sb Al Sb Al Sb Al Sb Al Sb Al Sb Al Sb Al Sb Al Sb Al Sb Al Sb Al Sb Al Sb Al Sb Al Sb Al Sb Al Sb Al Sb Al Sb Al Sb Al Sb Al Sb Al Sb Al Sb Al Sb Al Sb Al Sb Al Sb Al Sb Al Sb Al Sb Al Sb Al Sb Al Sb Al Sb Al Sb Al Sb Al Sb Al Sb Al Sb Al Sb Al Sb Al Sb Sb Sb V V V V V V Sb Sb V V V V V V Sb Sb V V V V V V Sb Sb V V V V V V Sb Sb V V V V V V Sb Sb V V V V V V Sb Sb V V V V V V Sb Sb V V V V V V Sb Sb V V V V V V Sb Sb V V V V V V Sb Sb V V V V V V Sb Sb V V V V V V", "substrate_atoms": 88, "positions_from_the_learned_potential_A": [[8.71, 0.49, 8.24], [2.18, 1.73, 7.43], [2.18, 3.06, 9.76], [0.0, 4.61, 9.9], [8.72, 0.02, 12.06], [2.18, 1.57, 12.01], [2.18, 3.08, 14.21], [0.0, 4.62, 14.21], [0.0, 0.0, 16.39], [2.18, 1.54, 16.39], [2.18, 3.08, 18.57], [0.0, 4.62, 18.57], [0.0, 0.0, 20.75], [2.18, 1.54, 20.75], [2.18, 3.08, 22.93], [0.0, 4.62, 22.93], [8.62, 0.04, 25.05], [2.17, 1.44, 25.05], [2.26, 2.88, 27.25], [0.12, 4.39, 27.16], [7.79, 9.7, 29.66], [2.16, 1.33, 29.42], [8.71, 6.65, 8.24], [2.18, 7.9, 7.43], [2.18, 9.22, 9.76], [0.0, 10.77, 9.9], [8.72, 6.19, 12.06], [2.18, 7.74, 12.01], [2.18, 9.25, 14.21], [0.0, 10.79, 14.21], [0.0, 6.17, 16.39], [2.18, 7.71, 16.39], [2.18, 9.25, 18.57], [0.0, 10.79, 18.57], [0.0, 6.17, 20.75], [2.18, 7.71, 20.75], [2.18, 9.25, 22.93], [0.0, 10.79, 22.93], [0.01, 6.16, 25.11], [2.2, 7.72, 25.08], [2.14, 9.74, 26.85], [8.65, 11.17, 27.42], [0.8, 5.44, 29.57], [1.31, 8.13, 28.79], [4.35, 0.49, 8.24], [6.54, 1.73, 7.43], [6.54, 3.06, 9.76], [4.36, 4.61, 9.9], [4.36, 0.02, 12.06], [6.54, 1.57, 12.01], [6.54, 3.08, 14.21], [4.36, 4.62, 14.21], [4.36, 0.0, 16.39], [6.54, 1.54, 16.39], [6.54, 3.08, 18.57], [4.36, 4.62, 18.57], [4.36, 0.0, 20.75], [6.54, 1.54, 20.75], [6.54, 3.08, 22.93], [4.36, 4.62, 22.93], [4.36, 12.33, 25.09], [6.49, 1.56, 25.08], [6.56, 3.01, 27.28], [4.36, 4.5, 27.3], [3.48, 9.63, 29.63], [6.37, 1.41, 29.41], [4.35, 6.65, 8.24], [6.54, 7.9, 7.43], [6.54, 9.22, 9.76], [4.36, 10.77, 9.9], [4.36, 6.19, 12.06], [6.54, 7.74, 12.01], [6.54, 9.25, 14.21], [4.36, 10.79, 14.21], [4.36, 6.17, 16.39], [6.54, 7.71, 16.39], [6.54, 9.25, 18.57], [4.36, 10.79, 18.57], [4.36, 6.17, 20.75], [6.54, 7.71, 20.75], [6.54, 9.25, 22.93], [4.36, 10.79, 22.93], [4.37, 6.16, 25.14], [6.55, 7.72, 25.14], [6.5, 9.29, 27.34], [4.48, 10.99, 27.43], [5.01, 5.52, 29.68], [7.18, 6.83, 28.71], [0.64, 5.55, 42.97], [5.0, 5.55, 42.97], [7.18, 4.01, 42.12], [4.27, 2.99, 42.11], [2.82, 5.55, 41.22], [4.27, 7.61, 41.22], [5.79, 5.0, 40.44], [5.67, 2.0, 40.44], [3.55, 3.49, 39.57], [2.09, 7.61, 39.57], [4.25, 6.08, 38.79], [1.4, 5.02, 38.79], [5.73, 3.49, 37.9], [7.18, 5.55, 37.9], [2.84, 7.08, 37.02], [2.81, 4.01, 37.01], [0.64, 5.55, 36.2], [5.0, 5.55, 36.2], [7.17, 4.01, 35.41], [4.3, 2.97, 35.43], [2.82, 5.55, 34.54], [4.28, 7.61, 34.55], [5.78, 4.99, 33.64], [5.73, 1.98, 33.62], [3.54, 3.48, 32.88], [2.09, 7.6, 32.87], [4.26, 6.05, 32.03], [1.45, 4.98, 31.94], [5.74, 3.47, 31.28], [7.22, 5.53, 31.21], [2.95, 7.02, 30.43], [2.95, 3.96, 30.31], [3.55, 9.66, 42.97], [7.9, 9.66, 42.97], [1.37, 8.12, 42.12], [7.18, 7.1, 42.11], [5.72, 9.66, 41.22], [7.18, 11.72, 41.22], [8.69, 9.11, 40.44], [8.57, 6.11, 40.44], [6.46, 7.6, 39.57], [5.0, 11.72, 39.57], [7.15, 10.19, 38.79], [4.3, 9.13, 38.79], [8.63, 7.6, 37.9], [1.37, 9.66, 37.9], [5.74, 11.19, 37.02], [5.72, 8.12, 37.01], [3.55, 9.66, 36.2], [7.91, 9.66, 36.2], [1.35, 8.13, 35.42], [7.2, 7.08, 35.41], [5.73, 9.67, 34.53], [7.18, 11.71, 34.52], [8.64, 9.15, 33.62], [8.61, 6.07, 33.62], [6.45, 7.61, 32.84], [5.02, 11.72, 32.84], [7.11, 10.22, 31.96], [4.28, 9.15, 32.0], [8.63, 7.58, 31.17], [1.31, 9.66, 31.22], [5.55, 11.18, 30.22], [5.62, 8.18, 30.34], [6.46, 1.44, 42.97], [2.09, 1.44, 42.97], [4.27, 12.23, 42.12], [1.37, 11.21, 42.11], [8.63, 1.44, 41.22], [1.37, 3.5, 41.22], [2.88, 0.89, 40.44], [2.76, 10.22, 40.44], [0.64, 11.71, 39.57], [7.9, 3.5, 39.57], [1.34, 1.97, 38.79], [7.21, 0.91, 38.79], [2.82, 11.72, 37.9], [4.27, 1.44, 37.9], [8.65, 2.97, 37.02], [8.62, 12.23, 37.01], [6.46, 1.44, 36.2], [2.1, 1.44, 36.2], [4.26, 12.24, 35.41], [1.38, 11.2, 35.39], [8.63, 1.43, 34.53], [1.37, 3.49, 34.54], [2.84, 0.89, 33.62], [2.78, 10.22, 33.63], [0.6, 11.74, 32.81], [7.96, 3.48, 32.85], [1.33, 2.0, 31.91], [7.23, 0.93, 31.92], [2.82, 11.7, 31.24], [4.27, 1.45, 31.23], [8.6, 2.97, 30.27], [8.67, 12.18, 30.18]], "relaxed_positions_A": [[8.71, 0.49, 8.24], [2.18, 1.73, 7.43], [2.18, 3.06, 9.76], [0.0, 4.61, 9.9], [8.72, 0.02, 12.06], [2.18, 1.57, 12.01], [2.18, 3.08, 14.21], [0.0, 4.62, 14.21], [0.0, 0.0, 16.39], [2.18, 1.54, 16.39], [2.18, 3.08, 18.57], [0.0, 4.62, 18.57], [0.0, 0.0, 20.75], [2.18, 1.54, 20.75], [2.18, 3.08, 22.93], [0.0, 4.62, 22.93], [8.63, 0.02, 25.08], [2.18, 1.43, 25.02], [2.33, 2.82, 27.24], [0.19, 4.36, 27.21], [7.84, 9.71, 29.7], [2.22, 1.37, 29.48], [8.71, 6.65, 8.24], [2.18, 7.9, 7.43], [2.18, 9.22, 9.76], [0.0, 10.77, 9.9], [8.72, 6.19, 12.06], [2.18, 7.74, 12.01], [2.18, 9.25, 14.21], [0.0, 10.79, 14.21], [0.0, 6.17, 16.39], [2.18, 7.71, 16.39], [2.18, 9.25, 18.57], [0.0, 10.79, 18.57], [0.0, 6.17, 20.75], [2.18, 7.71, 20.75], [2.18, 9.25, 22.93], [0.0, 10.79, 22.93], [-0.02, 6.17, 25.15], [2.19, 7.73, 25.09], [2.07, 9.77, 26.84], [8.57, 11.17, 27.46], [0.92, 5.46, 29.62], [1.4, 8.15, 28.81], [4.35, 0.49, 8.24], [6.54, 1.73, 7.43], [6.54, 3.06, 9.76], [4.36, 4.61, 9.9], [4.36, 0.02, 12.06], [6.54, 1.57, 12.01], [6.54, 3.08, 14.21], [4.36, 4.62, 14.21], [4.36, 0.0, 16.39], [6.54, 1.54, 16.39], [6.54, 3.08, 18.57], [4.36, 4.62, 18.57], [4.36, 0.0, 20.75], [6.54, 1.54, 20.75], [6.54, 3.08, 22.93], [4.36, 4.62, 22.93], [4.4, 12.35, 25.06], [6.53, 1.58, 25.09], [6.6, 3.0, 27.34], [4.39, 4.5, 27.33], [3.57, 9.62, 29.66], [6.44, 1.39, 29.46], [4.35, 6.65, 8.24], [6.54, 7.9, 7.43], [6.54, 9.22, 9.76], [4.36, 10.77, 9.9], [4.36, 6.19, 12.06], [6.54, 7.74, 12.01], [6.54, 9.25, 14.21], [4.36, 10.79, 14.21], [4.36, 6.17, 16.39], [6.54, 7.71, 16.39], [6.54, 9.25, 18.57], [4.36, 10.79, 18.57], [4.36, 6.17, 20.75], [6.54, 7.71, 20.75], [6.54, 9.25, 22.93], [4.36, 10.79, 22.93], [4.38, 6.17, 25.16], [6.54, 7.77, 25.22], [6.28, 9.28, 27.53], [4.37, 11.1, 27.42], [5.09, 5.55, 29.7], [7.28, 6.82, 28.74], [0.71, 5.56, 43.03], [5.06, 5.57, 43.03], [7.24, 4.02, 42.18], [4.34, 3.0, 42.18], [2.88, 5.56, 41.28], [4.34, 7.62, 41.28], [5.85, 5.01, 40.5], [5.73, 2.01, 40.5], [3.61, 3.51, 39.63], [2.16, 7.62, 39.63], [4.31, 6.1, 38.85], [1.46, 5.03, 38.85], [5.79, 3.51, 37.96], [7.25, 5.56, 37.96], [2.9, 7.1, 37.08], [2.88, 4.03, 37.08], [0.71, 5.56, 36.26], [5.07, 5.56, 36.26], [7.23, 4.03, 35.46], [4.37, 2.97, 35.48], [2.89, 5.56, 34.59], [4.35, 7.62, 34.59], [5.84, 5.03, 33.69], [5.8, 1.97, 33.67], [3.61, 3.49, 32.95], [2.16, 7.61, 32.91], [4.34, 6.03, 32.06], [1.51, 4.98, 31.98], [5.81, 3.49, 31.31], [7.28, 5.53, 31.26], [3.06, 7.09, 30.45], [3.07, 3.94, 30.35], [3.62, 9.67, 43.03], [7.97, 9.68, 43.03], [1.43, 8.13, 42.18], [7.24, 7.11, 42.18], [5.79, 9.67, 41.28], [7.24, 11.73, 41.28], [8.76, 9.12, 40.5], [8.64, 6.12, 40.5], [6.52, 7.62, 39.63], [5.06, 11.73, 39.63], [7.22, 10.21, 38.85], [4.37, 9.14, 38.85], [8.7, 7.62, 37.96], [1.43, 9.67, 37.96], [5.81, 11.21, 37.08], [5.78, 8.14, 37.08], [3.61, 9.67, 36.26], [7.97, 9.67, 36.26], [1.41, 8.16, 35.46], [7.27, 7.08, 35.45], [5.79, 9.68, 34.57], [7.25, 11.72, 34.57], [8.7, 9.16, 33.65], [8.69, 6.09, 33.66], [6.52, 7.63, 32.88], [5.09, 11.75, 32.9], [7.18, 10.25, 32.01], [4.35, 9.19, 32.03], [8.69, 7.59, 31.18], [1.4, 9.69, 31.25], [5.54, 11.24, 30.26], [5.68, 8.19, 30.35], [6.52, 1.45, 43.03], [2.15, 1.46, 43.03], [4.34, 12.24, 42.18], [1.43, 11.22, 42.18], [8.7, 1.45, 41.28], [1.43, 3.51, 41.28], [2.94, 0.9, 40.5], [2.82, 10.23, 40.5], [0.71, 11.73, 39.63], [7.97, 3.51, 39.63], [1.41, 1.99, 38.85], [7.27, 0.92, 38.85], [2.88, 11.73, 37.96], [4.34, 1.45, 37.96], [8.71, 2.99, 37.08], [8.69, 12.25, 37.08], [6.52, 1.45, 36.26], [2.16, 1.45, 36.26], [4.31, 12.27, 35.46], [1.45, 11.2, 35.45], [8.7, 1.45, 34.56], [1.44, 3.5, 34.59], [2.9, 0.91, 33.68], [2.85, 10.23, 33.68], [0.68, 11.76, 32.87], [8.01, 3.5, 32.91], [1.4, 2.03, 31.97], [7.31, 0.94, 31.97], [2.89, 11.7, 31.27], [4.34, 1.46, 31.28], [8.66, 2.97, 30.32], [8.8, 12.18, 30.22]], "largest_force_eV_per_A": 0.079}, "notes_on_the_results": {"warnings": ["The joined cell has rearranged, moving an atom of Al in AlSb by 2.8 Å, and another search could end elsewhere.", "The crystals have begun to react or mix, and the values include that. These atoms have lost at least half of their shortest bonds to their own crystal, and are bonded to the other: 2 Sb of AlSb (from Al to V)."]}, "run_times": ["structure search with the learned potential PET-MAD and D3 (184 atoms): 754 s on 16 vCPUs (AMD EPYC).", "r²SCAN+rVV10 potentials and edges of a bulk crystal in our DFT code (2 atoms): 8 s on 16 vCPUs (AMD EPYC).", "HSE06 band edges of a bulk crystal in our DFT code (2 atoms): 15 s on 16 vCPUs (AMD EPYC).", "r²SCAN+rVV10 relaxation of a slab in our DFT code, 3 runs (88 to 184 atoms): 67 to 803 s each on 16 vCPUs (AMD EPYC, Intel Xeon).", "r²SCAN+rVV10 single point of a slab in our DFT code (184 atoms): 399 s on 60 vCPUs (Intel Xeon).", "r²SCAN+rVV10 single point of a slab in our DFT code, 2 runs (88 to 96 atoms): 184 to 234 s each on 16 vCPUs (Intel Xeon)."]}